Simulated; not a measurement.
{"formula": "Pd7Cu2", "space_group": "C2/m", "property": "Bader charges", "method": {"name": "r²SCAN, with Bader's analysis of the density", "program": "our DFT code", "known_error": "In our tests on over 100 crystals, our DFT code's and VASP's mean charges of an element differed by 0.01 e in the median, and by about 0.3 e at most, in perchlorates, where our DFT code's match a calculation with all the electrons."}, "notes": ["A Bader charge is not an oxidation state: in a salt it's usually smaller, and in an alloy it also counts how the atoms share the space.", "Our own script averages the atoms' charges, and gives any maximum of the density on a bond between two like atoms of a non-metal or metalloid to those atoms.", "Electrons between the atoms, as in an electride, count as an atom's unless the density has a maximum there."], "caution": "The crystal's structure or ground state is in some doubt; see the notes after the results.", "structure": {"cell": {"a": 11.585, "b": 3.845, "c": 6.06, "beta": 108.48}, "sites": [["Pd", "2a", 0, 0, 0], ["Pd", "4i", 0.1146, 0, 0.6758], ["Pd", "4i", 0.2223, 0, 0.3224], ["Pd", "4i", 0.4454, 0, 0.6737], ["Cu", "4i", 0.3313, 0, 1]], "relaxed_in": "r²SCAN", "starting_structure": "a guess, made by putting other elements into another crystal's structure, and relaxing or resizing it with learned potentials"}, "values": {"mean_charges_e": {"Pd": -0.08, "Cu": 0.28}, "mean_basin_volumes_Å3": {"Pd": 15.1, "Cu": 11.2}}, "ground_state": {"method": "r²SCAN", "program": "our DFT code", "energy_above_hull_meV_per_atom": 6, "magnetic_order": "ferromagnetic", "kind_of_order_is_decided_in_this_method": false}, "notes_on_the_results": {"notes": ["The remaining notes are on the crystal's structure and ground state.", "The magnetic order is undecided, since the lowest states are too close to rank with confidence. DFT often gives a metal weak moments that the real one lacks, so this one's may not be real."]}, "run_times": {"this_property": ["Our DFT code, r²SCAN single point with Bader charges (9 atoms, 784 k-points, spin-polarised): 80 s on 16 vCPUs (AMD EPYC)."]}}